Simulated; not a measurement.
{"series": "Thermal ALD on CoSi(100) with SiCl4 and then H2", "what_changes": "the metal's precursor", "about": "These values are gathered from the members' own records, and the series may have further members that aren't given here. A pair of members is compared in the methods that have both. The methods disagree on it if two put it in opposite orders, each by more than any stated margin, and it's otherwise too close to tell if one is within that margin. Signs are counted likewise. A percentage is null where the mean size is within the margin. Agreement between methods doesn't show that they're right.", "quantities": [{"quantity": "the lowest temperature at which the film grows, limited or not, in K", "methods_and_checks": ["Our own mean-field simulations of thermal ALD on one face of the film, every 25 °C from 50 to 650 °C, with rate constants from plane-wave DFT: rev-vdW-DF2's structures and vibrations, and each functional's single points. Doses are 10 Pa of the precursor for 2 s and 100 Pa of each co-reactant for 10 s. optB88-vdW is close kin to rev-vdW-DF2, and RPBE has no dispersion, which can give a molecule a false barrier to landing. The model has only the film's own surface and buries free carbon only where a quantity says so, so it can miss the decomposition that ends a real window. It assumes that by-products never return, so that an uphill cycle can run, that a dose of Si or B limits itself, and that just one layer of a compound film can react in a cycle, and mixes freely. It also assumes that H and a co-reactant's own species don't crowd the precursor's, though in DFT's layers they do. Many windows rest on that, so a note gives rev-vdW-DF2's value with shared crowding where it differs. Each cycle has its own list of steps, whose choice can change a carbon-bearing precursor's growth hundreds of times, and decide whether there is any. A full layer can jam, since a step's products need their whole size in it, which can give a false lack of growth. Growth can be very sensitive to those sizes: making one residue 7% smaller cut one cycle's a hundredfold, and giving fragments that differ only in H their own sizes, in place of one, moved some onsets by over 200 K, in several functionals alike. Growth counts as the film's where it's near its composition, the precursor doesn't go on depositing with its residues, and no one foreign solid stays favoured, with over one atom a nm² of its foreign elements on the face, through all the doses (in unlimited growth, the precursor's) of the last cycle, or of most of the last ones where they swing. One usually is after some dose, so a real film may be impure. Growth doesn't count as self-limited where a longer dose of the precursor, or of a co-reactant with Al or Zn, was found to raise the deposit steeply, to several layers. All four functionals put every checked deposition from a halide, a carbonyl or RuO4 too far uphill, by about half of its enthalpy's mean size, so a lack of growth, or etching, may be false even where they agree. This model missed our pass mark against published processes (70% of each outcome right, and temperatures within 50 K, better than guessing their median and 75% in order). So did an earlier version, whose cases guided its changes. It ran at its own doses, on flat faces, and is fitted to no case, but wasn't built blind to any. Growth counted, self-limited or not, at any temperature that the paper tried, unless one foreign solid stayed favoured. The figures are rev-vdW-DF2's. Its new cases are too few for a pass. Of 6 processes that grew the metal, it grew it in 3, but all of those are just old cases with one more dose. In 6 that grew an oxide or a nitride, it grew no metal, but nothing else either. For 7 precursors, its temperatures of decomposition were a mean 219 K from the published ones (42% of the absolute temperature; +162 K with its sign), or 120 K (23%; +40 K) if their carbon can become graphite, against 85 K for guessing their median. Many of the published ones are only upper bounds, and one is disputed. On the old cases, which are no test of the changes, it grew the metal in 19 of the 24 that did (RPBE in 4, and rev-vdW-DF2 in 2 if every adsorbate crowds every other), and wrongly in 3 of the 11 that didn't. It was off by 78 K (16%; +58 K) in 18 lowest reported temperatures of growth, against 47 K for guessing, and by 267 K (50%; +255 K) in 8 of decomposition, or 126 K (24%; +37 K) with graphite, against 86 K. Temperatures outside 50 to 650 °C count as those ends, and without graphite 9 of the 15 precursors didn't decompose below 650 °C. Most of the processes that grew the metal burn the ligands of Ru, Rh or Ir, and none confirms the model's growth from a chloride, or of a silicide or an aluminide. The model also missed our pass mark on published processes for Co, Cu, Ni, Pt, W and four nitrides, with no silicide or aluminide among them. They were listed beforehand, but the model was then changed after runs on closely related cycles, and a few weren't calculated. In rev-vdW-DF2 it grew the metal in 13 of 15 that did (7 if every adsorbate crowds every other, and 4 in RPBE), though two of those were only a Cu precursor's own decomposition. The count stayed at 13 until more of nitrogen's steps were added, which made it 14, but that came after these results had been seen, so the gain is no test. It grew the metal in just 2 of 12 more that had been set aside as poorer tests. It grew a conducting nitride in 2 of 10 that did, and only from 450 °C. Of 28 that gave an oxide, another nitride or nothing, it wrongly grew the conductor in 11 (4 with that crowding), and nothing in 14. With O₂ or O₃ as the only co-reactant, all 12 processes of Co, Cu, Ni and W really gave oxides, but it gave the metal in 7. It was off by a mean 122 K (23% of the absolute temperature; +89 K with its sign) in 11 lowest reported temperatures of growth, most of all on the nitrides, against 79 K for guessing their median. In 11 temperatures of decomposition, many only bounds and none on Cu or Ni, it was off by 264 K (51%; +264 K), or 135 K (26%; +84 K) with graphite, against 66 K. Those figures count as 650 °C the 2 that didn't grow below that, and the 7 that didn't decompose (1 with graphite)."], "members": [{"member": "Co(CH2CHCH2)(CO)3", "note": "None up to 923 K in rev-vdW-DF2, optB88-vdW and RPBE. At 525 °C in r²SCAN+rVV10 the deposit's ratio of Si to Co is over an eighth off 1, so some or all of it is another silicide or the metal, though it counts as CoSi. Any metal from the precursor by itself grows at this compound face's rates, though it would soon cover the face, so such growth may be false. The precursor's carbon has no sink in the model's main runs, so any that stays shuts the face, and limits the growth by assumption. A lack of deposition by the precursor alone, or a window's upper end, is therefore no sign that it's stable. In the other limit, if its carbon can also become graphite with no barrier, which may be too easy, the precursor alone first goes on depositing at 200 °C in rev-vdW-DF2. Only bare C atoms and chains become graphite, so any other fragments can jam the face, and delay that by over 100 K. Growth counts as self-limited at 375 to 650 °C in RPBE, though it's unlimited at a lower temperature. Only thresholds tell the two apart, so it may still rise in step with the dose.", "r²SCAN+rVV10": 798.0}, {"member": "Co(CO)3(NO)", "note": "None up to 923 K in rev-vdW-DF2, r²SCAN+rVV10, optB88-vdW and RPBE. Any metal from the precursor by itself grows at this compound face's rates, though it would soon cover the face, so such growth may be false. The precursor's carbon has no sink in the model's main runs, so any that stays shuts the face, and limits the growth by assumption. A lack of deposition by the precursor alone, or a window's upper end, is therefore no sign that it's stable. In the other limit, if its carbon can also become graphite with no barrier, which may be too easy, the precursor alone first goes on depositing at 200 °C in rev-vdW-DF2. Only bare C atoms and chains become graphite, so any other fragments can jam the face, and delay that by over 100 K. Growth counts as self-limited at 350 to 425 °C in optB88-vdW, but may not be saturated, since at up to 100 K less the deposit rises steeply with a longer dose. At 150 °C in r²SCAN+rVV10 the cycles don't settle, but swing, and their mean is given. Such swings need the model's uniform layer, and may not be real. Near or below the simulated amounts of O*, DFT's layers rebuild the face or react, so their saturation is unsure, and a real face may go on reacting."}, {"member": "Co(Me-amd)2", "note": "None up to 923 K in rev-vdW-DF2, r²SCAN+rVV10, optB88-vdW and RPBE. Any metal from the precursor by itself grows at this compound face's rates, though it would soon cover the face, so such growth may be false. As the precursor lands, a ligand already lets go of much of its hold on the metal, so its binding includes that, and its first barriers aren't those of the whole molecule. Whether a search finds such a form is partly chance, and can make similar precursors' binding differ by over 2 eV. The precursor's carbon has no sink in the model's main runs, so any that stays shuts the face, and limits the growth by assumption. A lack of deposition by the precursor alone, or a window's upper end, is therefore no sign that it's stable. In the other limit, if its carbon can also become graphite with no barrier, which may be too easy, the precursor alone first goes on depositing at 50 °C in rev-vdW-DF2. Only bare C atoms and chains become graphite, so any other fragments can jam the face, and delay that by over 100 K. Each functional takes free Co(Me-amd)2 at its own lowest spin, with 1 unpaired electron in rev-vdW-DF2, but 3 in r²SCAN+rVV10. On the face they all began from rev-vdW-DF2's spin, so one that favours another may bind it too weakly, by up to several tenths of an eV."}, {"member": "Co(acac)2", "note": "None up to 923 K in RPBE. With shared crowding, none. How much of it would form wasn't calculated. At 375 °C rev-vdW-DF2 favours solid SiO2 after Co(acac)2, by 0.94 eV an atom; and SiO2 after SiCl4, by 0.81 eV an atom. The model keeps such atoms on top, for another dose to remove, so a real film may be less pure, or that solid. At 425 °C in rev-vdW-DF2; 375 °C in optB88-vdW the deposit's ratio of Si to Co is over an eighth off 1, so some or all of it is another silicide or the metal, though it counts as CoSi. Any metal from the precursor by itself grows at this compound face's rates, though it would soon cover the face, so such growth may be false. The precursor's carbon has no sink in the model's main runs, so any that stays shuts the face, and limits the growth by assumption. A lack of deposition by the precursor alone, or a window's upper end, is therefore no sign that it's stable. In the other limit, if its carbon can also become graphite with no barrier, which may be too easy, the precursor alone still stops up to 650 °C in rev-vdW-DF2. Other residues, or fragments that don't reach bare C, can still shut the face, so that is no sign of stability either. Each functional takes free Co(acac)2 at its own lowest spin, with 1 unpaired electron in rev-vdW-DF2, but 3 in r²SCAN+rVV10. On the face they all began from rev-vdW-DF2's spin, so one that favours another may bind it too weakly, by up to several tenths of an eV. At 325 and 375 °C in r²SCAN+rVV10; 275 °C in optB88-vdW the cycles don't settle, but swing, and their mean is given. Such swings need the model's uniform layer, and may not be real.", "r²SCAN+rVV10": 698.0}, {"member": "Co(acac)3", "note": "None up to 923 K in RPBE. With shared crowding, none. The cycles already deposit from 573 K in rev-vdW-DF2 (solid SiC) and 573 K in optB88-vdW (solid SiC), and only the favouring of that solid keeps this from counting. How much of it would form wasn't calculated. At 375 °C rev-vdW-DF2 favours solid C after Co(acac)3, by 0.80 eV an atom; and SiO2 after SiCl4, by 0.83 eV an atom. The model keeps such atoms on top, for another dose to remove, so a real film may be less pure, or that solid. At 475 °C in rev-vdW-DF2; 425 °C in optB88-vdW the deposit's ratio of Si to Co is over an eighth off 1, so some or all of it is another silicide or the metal, though it counts as CoSi. The precursor's carbon has no sink in the model's main runs, so any that stays shuts the face, and limits the growth by assumption. A lack of deposition by the precursor alone, or a window's upper end, is therefore no sign that it's stable. In the other limit, if its carbon can also become graphite with no barrier, which may be too easy, the precursor alone first goes on depositing at 325 °C in rev-vdW-DF2. Only bare C atoms and chains become graphite, so any other fragments can jam the face, and delay that by over 100 K. ", "rev-vdW-DF2": 598.0, "r²SCAN+rVV10": 673.0}, {"member": "Co(iPr-amd)2", "note": "None up to 923 K in rev-vdW-DF2, optB88-vdW and RPBE. How much of it would form wasn't calculated. At 325 °C in r²SCAN+rVV10 the deposit's ratio of Si to Co is over an eighth off 1, so some or all of it is another silicide or the metal, though it counts as CoSi. Any metal from the precursor by itself grows at this compound face's rates, though it would soon cover the face, so such growth may be false. As the precursor lands, a ligand already lets go of much of its hold on the metal, so its binding includes that, and its first barriers aren't those of the whole molecule. Whether a search finds such a form is partly chance, and can make similar precursors' binding differ by over 2 eV. The precursor's carbon has no sink in the model's main runs, so any that stays shuts the face, and limits the growth by assumption. A lack of deposition by the precursor alone, or a window's upper end, is therefore no sign that it's stable. In the other limit, if its carbon can also become graphite with no barrier, which may be too easy, the precursor alone first goes on depositing at 100 °C in rev-vdW-DF2. Only bare C atoms and chains become graphite, so any other fragments can jam the face, and delay that by over 100 K. Each functional takes free Co(iPr-amd)2 at its own lowest spin, with 1 unpaired electron in rev-vdW-DF2, but 3 in r²SCAN+rVV10 and 3 in RPBE. On the face they all began from rev-vdW-DF2's spin, so one that favours another may bind it too weakly, by up to several tenths of an eV. Growth counts as self-limited at 150 to 400 °C in rev-vdW-DF2, though it's unlimited at a lower temperature. Only thresholds tell the two apart, so it may still rise in step with the dose. ", "r²SCAN+rVV10": 598.0}, {"member": "Co(iPr-dad)2", "note": "None up to 923 K in RPBE. With shared crowding, none. The cycles already deposit from 473 K in rev-vdW-DF2 (solid C) and 523 K in r²SCAN+rVV10 (solid Si3N4), and only the favouring of that solid keeps this from counting. How much of it would form wasn't calculated. At 325 °C rev-vdW-DF2 favours solid C after Co(iPr-dad)2, by 0.91 eV an atom; and C after SiCl4, by 0.85 eV an atom. The model keeps such atoms on top, for another dose to remove, so a real film may be less pure, or that solid. At 450 °C in rev-vdW-DF2; 225 and 400 °C in optB88-vdW the deposit's ratio of Si to Co is over an eighth off 1, so some or all of it is another silicide or the metal, though it counts as CoSi. The precursor's carbon has no sink in the model's main runs, so any that stays shuts the face, and limits the growth by assumption. A lack of deposition by the precursor alone, or a window's upper end, is therefore no sign that it's stable. In the other limit, if its carbon can also become graphite with no barrier, which may be too easy, the precursor alone first goes on depositing at 275 °C in rev-vdW-DF2. Only bare C atoms and chains become graphite, so any other fragments can jam the face, and delay that by over 100 K. Growth counts as self-limited at 575 °C in optB88-vdW, but may not be saturated, since at up to 100 K less the deposit rises steeply with a longer dose.", "r²SCAN+rVV10": 548.0}, {"member": "Co(tmeda)Cl2", "note": "None up to 923 K in RPBE. With shared crowding, none. Any metal from the precursor by itself grows at this compound face's rates, though it would soon cover the face, so such growth may be false. As the precursor lands, a ligand already lets go of much of its hold on the metal, so its binding includes that, and its first barriers aren't those of the whole molecule. Whether a search finds such a form is partly chance, and can make similar precursors' binding differ by over 2 eV. The precursor's carbon has no sink in the model's main runs, so any that stays shuts the face, and limits the growth by assumption. A lack of deposition by the precursor alone, or a window's upper end, is therefore no sign that it's stable. In the other limit, if its carbon can also become graphite with no barrier, which may be too easy, the precursor alone first goes on depositing at 525 °C in rev-vdW-DF2. Only bare C atoms and chains become graphite, so any other fragments can jam the face, and delay that by over 100 K. "}, {"member": "Co2(CO)8", "note": "None up to 923 K in rev-vdW-DF2, r²SCAN+rVV10, optB88-vdW and RPBE. Any metal from the precursor by itself grows at this compound face's rates, though it would soon cover the face, so such growth may be false. The precursor's carbon has no sink in the model's main runs, so any that stays shuts the face, and limits the growth by assumption. A lack of deposition by the precursor alone, or a window's upper end, is therefore no sign that it's stable. In the other limit, if its carbon can also become graphite with no barrier, which may be too easy, the precursor alone first goes on depositing at 125 °C in rev-vdW-DF2. Only bare C atoms and chains become graphite, so any other fragments can jam the face, and delay that by over 100 K."}, {"member": "CoCl2", "note": "None up to 923 K in RPBE. With shared crowding, none. At 500 °C in r²SCAN+rVV10 the deposit's ratio of Si to Co is over an eighth off 1, so some or all of it is another silicide or the metal, though it counts as CoSi. For this halide the functionals may err downhill. rev-vdW-DF2's enthalpy of 1/2 [CoCl2]2(g) → Co(s) + Cl2(g) at 25 °C is 0.99 eV, 40% under ωB97M-V's 1.66 (which uses the metal's measured sublimation), and optB88-vdW's is near it. So their growth, above all by the precursor alone, may be false or begin too cold. Any metal from the precursor by itself grows at this compound face's rates, though it would soon cover the face, so such growth may be false. In rev-vdW-DF2 CoCl2's dose is over 10,000 times its vapour pressure at 50 to 225 °C, so it would probably just condense there. The model doesn't let it, so any growth there may be false. Whether the film grows up to 400 °C in rev-vdW-DF2 is reversed if a metal atom can join or leave the film with one halogen, as at a kink."}, {"member": "CoCp(CO)2", "note": "None up to 923 K in rev-vdW-DF2, optB88-vdW and RPBE. The cycles already deposit from 573 K in rev-vdW-DF2 (solid SiC), 673 K in r²SCAN+rVV10 (solid SiC) and 548 K in optB88-vdW (solid SiC), and only the favouring of that solid keeps this from counting. How much of it would form wasn't calculated. At 425 °C in r²SCAN+rVV10 the deposit's ratio of Si to Co is over an eighth off 1, so some or all of it is another silicide or the metal, though it counts as CoSi. Any metal from the precursor by itself grows at this compound face's rates, though it would soon cover the face, so such growth may be false. The precursor's carbon has no sink in the model's main runs, so any that stays shuts the face, and limits the growth by assumption. A lack of deposition by the precursor alone, or a window's upper end, is therefore no sign that it's stable. In the other limit, if its carbon can also become graphite with no barrier, which may be too easy, the precursor alone first goes on depositing at 425 °C in rev-vdW-DF2. Only bare C atoms and chains become graphite, so any other fragments can jam the face, and delay that by over 100 K.", "r²SCAN+rVV10": 698.0}, {"member": "CoCp2", "note": "None up to 923 K in RPBE. With shared crowding, none. The cycles already deposit from 598 K in rev-vdW-DF2 (solid SiC) and 573 K in optB88-vdW (solid SiC), and only the favouring of that solid keeps this from counting. How much of it would form wasn't calculated. At 375 °C rev-vdW-DF2 favours solid C after CoCp2, by 1.17 eV an atom; and C after SiCl4, by 1.31 eV an atom. The model keeps such atoms on top, for another dose to remove, so a real film may be less pure, or that solid. At 400 to 475 °C in rev-vdW-DF2; 350 to 400 °C in optB88-vdW the deposit's ratio of Si to Co is over an eighth off 1, so some or all of it is another silicide or the metal, though it counts as CoSi. Any metal from the precursor by itself grows at this compound face's rates, though it would soon cover the face, so such growth may be false. The precursor's carbon has no sink in the model's main runs, so any that stays shuts the face, and limits the growth by assumption. A lack of deposition by the precursor alone, or a window's upper end, is therefore no sign that it's stable. In the other limit, if its carbon can also become graphite with no barrier, which may be too easy, the precursor alone first goes on depositing at 400 °C in rev-vdW-DF2. Only bare C atoms and chains become graphite, so any other fragments can jam the face, and delay that by over 100 K.", "r²SCAN+rVV10": 698.0, "optB88-vdW": 598.0}, {"member": "CoH(PF3)4", "note": "None up to 923 K in rev-vdW-DF2, r²SCAN+rVV10, optB88-vdW and RPBE. The cycles already deposit from 648 K in optB88-vdW (solid CoP), and only the favouring of that solid keeps this from counting. How much of it would form wasn't calculated. Any metal from the precursor by itself grows at this compound face's rates, though it would soon cover the face, so such growth may be false. "}]}, {"quantity": "the lowest temperature at which the precursor by itself goes on depositing its metal, or a carbide, nitride, oxide or phosphide of it, in K", "methods_and_checks": ["Our own mean-field simulations of thermal ALD on one face of the film, every 25 °C from 50 to 650 °C, with rate constants from plane-wave DFT: rev-vdW-DF2's structures and vibrations, and each functional's single points. Doses are 10 Pa of the precursor for 2 s and 100 Pa of each co-reactant for 10 s. optB88-vdW is close kin to rev-vdW-DF2, and RPBE has no dispersion, which can give a molecule a false barrier to landing. The model has only the film's own surface and buries free carbon only where a quantity says so, so it can miss the decomposition that ends a real window. It assumes that by-products never return, so that an uphill cycle can run, that a dose of Si or B limits itself, and that just one layer of a compound film can react in a cycle, and mixes freely. It also assumes that H and a co-reactant's own species don't crowd the precursor's, though in DFT's layers they do. Many windows rest on that, so a note gives rev-vdW-DF2's value with shared crowding where it differs. Each cycle has its own list of steps, whose choice can change a carbon-bearing precursor's growth hundreds of times, and decide whether there is any. A full layer can jam, since a step's products need their whole size in it, which can give a false lack of growth. Growth can be very sensitive to those sizes: making one residue 7% smaller cut one cycle's a hundredfold, and giving fragments that differ only in H their own sizes, in place of one, moved some onsets by over 200 K, in several functionals alike. Growth counts as the film's where it's near its composition, the precursor doesn't go on depositing with its residues, and no one foreign solid stays favoured, with over one atom a nm² of its foreign elements on the face, through all the doses (in unlimited growth, the precursor's) of the last cycle, or of most of the last ones where they swing. One usually is after some dose, so a real film may be impure. Growth doesn't count as self-limited where a longer dose of the precursor, or of a co-reactant with Al or Zn, was found to raise the deposit steeply, to several layers. All four functionals put every checked deposition from a halide, a carbonyl or RuO4 too far uphill, by about half of its enthalpy's mean size, so a lack of growth, or etching, may be false even where they agree. This model missed our pass mark against published processes (70% of each outcome right, and temperatures within 50 K, better than guessing their median and 75% in order). So did an earlier version, whose cases guided its changes. It ran at its own doses, on flat faces, and is fitted to no case, but wasn't built blind to any. Growth counted, self-limited or not, at any temperature that the paper tried, unless one foreign solid stayed favoured. The figures are rev-vdW-DF2's. Its new cases are too few for a pass. Of 6 processes that grew the metal, it grew it in 3, but all of those are just old cases with one more dose. In 6 that grew an oxide or a nitride, it grew no metal, but nothing else either. For 7 precursors, its temperatures of decomposition were a mean 219 K from the published ones (42% of the absolute temperature; +162 K with its sign), or 120 K (23%; +40 K) if their carbon can become graphite, against 85 K for guessing their median. Many of the published ones are only upper bounds, and one is disputed. On the old cases, which are no test of the changes, it grew the metal in 19 of the 24 that did (RPBE in 4, and rev-vdW-DF2 in 2 if every adsorbate crowds every other), and wrongly in 3 of the 11 that didn't. It was off by 78 K (16%; +58 K) in 18 lowest reported temperatures of growth, against 47 K for guessing, and by 267 K (50%; +255 K) in 8 of decomposition, or 126 K (24%; +37 K) with graphite, against 86 K. Temperatures outside 50 to 650 °C count as those ends, and without graphite 9 of the 15 precursors didn't decompose below 650 °C. Most of the processes that grew the metal burn the ligands of Ru, Rh or Ir, and none confirms the model's growth from a chloride, or of a silicide or an aluminide. The model also missed our pass mark on published processes for Co, Cu, Ni, Pt, W and four nitrides, with no silicide or aluminide among them. They were listed beforehand, but the model was then changed after runs on closely related cycles, and a few weren't calculated. In rev-vdW-DF2 it grew the metal in 13 of 15 that did (7 if every adsorbate crowds every other, and 4 in RPBE), though two of those were only a Cu precursor's own decomposition. The count stayed at 13 until more of nitrogen's steps were added, which made it 14, but that came after these results had been seen, so the gain is no test. It grew the metal in just 2 of 12 more that had been set aside as poorer tests. It grew a conducting nitride in 2 of 10 that did, and only from 450 °C. Of 28 that gave an oxide, another nitride or nothing, it wrongly grew the conductor in 11 (4 with that crowding), and nothing in 14. With O₂ or O₃ as the only co-reactant, all 12 processes of Co, Cu, Ni and W really gave oxides, but it gave the metal in 7. It was off by a mean 122 K (23% of the absolute temperature; +89 K with its sign) in 11 lowest reported temperatures of growth, most of all on the nitrides, against 79 K for guessing their median. In 11 temperatures of decomposition, many only bounds and none on Cu or Ni, it was off by 264 K (51%; +264 K), or 135 K (26%; +84 K) with graphite, against 66 K. Those figures count as 650 °C the 2 that didn't grow below that, and the 7 that didn't decompose (1 with graphite)."], "members": [{"member": "Co(CH2CHCH2)(CO)3", "note": "Any metal from the precursor by itself grows at this compound face's rates, though it would soon cover the face, so such growth may be false. The precursor's carbon has no sink in the model's main runs, so any that stays shuts the face, and limits the growth by assumption. A lack of deposition by the precursor alone, or a window's upper end, is therefore no sign that it's stable. In the other limit, if its carbon can also become graphite with no barrier, which may be too easy, the precursor alone first goes on depositing at 200 °C in rev-vdW-DF2. Only bare C atoms and chains become graphite, so any other fragments can jam the face, and delay that by over 100 K.", "rev-vdW-DF2": 548.0, "r²SCAN+rVV10": 673.0, "optB88-vdW": 473.0, "RPBE": 548.0}, {"member": "Co(CO)3(NO)", "note": "Any metal from the precursor by itself grows at this compound face's rates, though it would soon cover the face, so such growth may be false. The precursor's carbon has no sink in the model's main runs, so any that stays shuts the face, and limits the growth by assumption. A lack of deposition by the precursor alone, or a window's upper end, is therefore no sign that it's stable. In the other limit, if its carbon can also become graphite with no barrier, which may be too easy, the precursor alone first goes on depositing at 200 °C in rev-vdW-DF2. Only bare C atoms and chains become graphite, so any other fragments can jam the face, and delay that by over 100 K. Near or below the simulated amounts of O*, DFT's layers rebuild the face or react, so their saturation is unsure, and a real face may go on reacting.", "rev-vdW-DF2": 473.0, "r²SCAN+rVV10": 473.0, "RPBE": 598.0}, {"member": "Co(Me-amd)2", "note": "Perhaps lower in rev-vdW-DF2, optB88-vdW and RPBE. With shared crowding, 348 K. Any metal from the precursor by itself grows at this compound face's rates, though it would soon cover the face, so such growth may be false. As the precursor lands, a ligand already lets go of much of its hold on the metal, so its binding includes that, and its first barriers aren't those of the whole molecule. Whether a search finds such a form is partly chance, and can make similar precursors' binding differ by over 2 eV. The precursor's carbon has no sink in the model's main runs, so any that stays shuts the face, and limits the growth by assumption. A lack of deposition by the precursor alone, or a window's upper end, is therefore no sign that it's stable. In the other limit, if its carbon can also become graphite with no barrier, which may be too easy, the precursor alone first goes on depositing at 50 °C in rev-vdW-DF2. Only bare C atoms and chains become graphite, so any other fragments can jam the face, and delay that by over 100 K. Each functional takes free Co(Me-amd)2 at its own lowest spin, with 1 unpaired electron in rev-vdW-DF2, but 3 in r²SCAN+rVV10. On the face they all began from rev-vdW-DF2's spin, so one that favours another may bind it too weakly, by up to several tenths of an eV.", "rev-vdW-DF2": 323.0, "optB88-vdW": 323.0, "RPBE": 323.0}, {"member": "Co(acac)2", "note": "No temperature can be given in r²SCAN+rVV10, optB88-vdW and RPBE. With shared crowding, 648 K. Any metal from the precursor by itself grows at this compound face's rates, though it would soon cover the face, so such growth may be false. The precursor's carbon has no sink in the model's main runs, so any that stays shuts the face, and limits the growth by assumption. A lack of deposition by the precursor alone, or a window's upper end, is therefore no sign that it's stable. In the other limit, if its carbon can also become graphite with no barrier, which may be too easy, the precursor alone still stops up to 650 °C in rev-vdW-DF2. Other residues, or fragments that don't reach bare C, can still shut the face, so that is no sign of stability either. Each functional takes free Co(acac)2 at its own lowest spin, with 1 unpaired electron in rev-vdW-DF2, but 3 in r²SCAN+rVV10. On the face they all began from rev-vdW-DF2's spin, so one that favours another may bind it too weakly, by up to several tenths of an eV.", "rev-vdW-DF2": 773.0}, {"member": "Co(acac)3", "note": "No temperature can be given in rev-vdW-DF2, r²SCAN+rVV10, optB88-vdW and RPBE. The precursor's carbon has no sink in the model's main runs, so any that stays shuts the face, and limits the growth by assumption. A lack of deposition by the precursor alone, or a window's upper end, is therefore no sign that it's stable. In the other limit, if its carbon can also become graphite with no barrier, which may be too easy, the precursor alone first goes on depositing at 325 °C in rev-vdW-DF2. Only bare C atoms and chains become graphite, so any other fragments can jam the face, and delay that by over 100 K."}, {"member": "Co(iPr-amd)2", "note": "No temperature can be given in r²SCAN+rVV10 and RPBE. Any metal from the precursor by itself grows at this compound face's rates, though it would soon cover the face, so such growth may be false. As the precursor lands, a ligand already lets go of much of its hold on the metal, so its binding includes that, and its first barriers aren't those of the whole molecule. Whether a search finds such a form is partly chance, and can make similar precursors' binding differ by over 2 eV. The precursor's carbon has no sink in the model's main runs, so any that stays shuts the face, and limits the growth by assumption. A lack of deposition by the precursor alone, or a window's upper end, is therefore no sign that it's stable. In the other limit, if its carbon can also become graphite with no barrier, which may be too easy, the precursor alone first goes on depositing at 100 °C in rev-vdW-DF2. Only bare C atoms and chains become graphite, so any other fragments can jam the face, and delay that by over 100 K. Each functional takes free Co(iPr-amd)2 at its own lowest spin, with 1 unpaired electron in rev-vdW-DF2, but 3 in r²SCAN+rVV10 and 3 in RPBE. On the face they all began from rev-vdW-DF2's spin, so one that favours another may bind it too weakly, by up to several tenths of an eV.", "rev-vdW-DF2": 373.0, "optB88-vdW": 598.0}, {"member": "Co(iPr-dad)2", "note": "No temperature can be given in rev-vdW-DF2, r²SCAN+rVV10, optB88-vdW and RPBE. With shared crowding, 898 K. The precursor's carbon has no sink in the model's main runs, so any that stays shuts the face, and limits the growth by assumption. A lack of deposition by the precursor alone, or a window's upper end, is therefore no sign that it's stable. In the other limit, if its carbon can also become graphite with no barrier, which may be too easy, the precursor alone first goes on depositing at 275 °C in rev-vdW-DF2. Only bare C atoms and chains become graphite, so any other fragments can jam the face, and delay that by over 100 K."}, {"member": "Co(tmeda)Cl2", "note": "No temperature can be given in r²SCAN+rVV10 and RPBE. Any metal from the precursor by itself grows at this compound face's rates, though it would soon cover the face, so such growth may be false. As the precursor lands, a ligand already lets go of much of its hold on the metal, so its binding includes that, and its first barriers aren't those of the whole molecule. Whether a search finds such a form is partly chance, and can make similar precursors' binding differ by over 2 eV. The precursor's carbon has no sink in the model's main runs, so any that stays shuts the face, and limits the growth by assumption. A lack of deposition by the precursor alone, or a window's upper end, is therefore no sign that it's stable. In the other limit, if its carbon can also become graphite with no barrier, which may be too easy, the precursor alone first goes on depositing at 525 °C in rev-vdW-DF2. Only bare C atoms and chains become graphite, so any other fragments can jam the face, and delay that by over 100 K.", "rev-vdW-DF2": 798.0, "optB88-vdW": 823.0}, {"member": "Co2(CO)8", "note": "Perhaps lower in RPBE. Any metal from the precursor by itself grows at this compound face's rates, though it would soon cover the face, so such growth may be false. The precursor's carbon has no sink in the model's main runs, so any that stays shuts the face, and limits the growth by assumption. A lack of deposition by the precursor alone, or a window's upper end, is therefore no sign that it's stable. In the other limit, if its carbon can also become graphite with no barrier, which may be too easy, the precursor alone first goes on depositing at 125 °C in rev-vdW-DF2. Only bare C atoms and chains become graphite, so any other fragments can jam the face, and delay that by over 100 K.", "rev-vdW-DF2": 398.0, "r²SCAN+rVV10": 398.0, "optB88-vdW": 398.0, "RPBE": 323.0}, {"member": "CoCl2", "note": "None up to 923 K in r²SCAN+rVV10 and RPBE. For this halide the functionals may err downhill. rev-vdW-DF2's enthalpy of 1/2 [CoCl2]2(g) → Co(s) + Cl2(g) at 25 °C is 0.99 eV, 40% under ωB97M-V's 1.66 (which uses the metal's measured sublimation), and optB88-vdW's is near it. So their growth, above all by the precursor alone, may be false or begin too cold. Any metal from the precursor by itself grows at this compound face's rates, though it would soon cover the face, so such growth may be false. In rev-vdW-DF2 CoCl2's dose is over 10,000 times its vapour pressure at 50 to 225 °C, so it would probably just condense there. The model doesn't let it, so any growth there may be false.", "optB88-vdW": 648.0}, {"member": "CoCp(CO)2", "note": "No temperature can be given in r²SCAN+rVV10 and RPBE. With shared crowding, 748 K. Any metal from the precursor by itself grows at this compound face's rates, though it would soon cover the face, so such growth may be false. The precursor's carbon has no sink in the model's main runs, so any that stays shuts the face, and limits the growth by assumption. A lack of deposition by the precursor alone, or a window's upper end, is therefore no sign that it's stable. In the other limit, if its carbon can also become graphite with no barrier, which may be too easy, the precursor alone first goes on depositing at 425 °C in rev-vdW-DF2. Only bare C atoms and chains become graphite, so any other fragments can jam the face, and delay that by over 100 K.", "rev-vdW-DF2": 848.0, "optB88-vdW": 748.0}, {"member": "CoCp2", "note": "No temperature can be given in rev-vdW-DF2, r²SCAN+rVV10 and RPBE. With shared crowding, 723 K. Any metal from the precursor by itself grows at this compound face's rates, though it would soon cover the face, so such growth may be false. The precursor's carbon has no sink in the model's main runs, so any that stays shuts the face, and limits the growth by assumption. A lack of deposition by the precursor alone, or a window's upper end, is therefore no sign that it's stable. In the other limit, if its carbon can also become graphite with no barrier, which may be too easy, the precursor alone first goes on depositing at 400 °C in rev-vdW-DF2. Only bare C atoms and chains become graphite, so any other fragments can jam the face, and delay that by over 100 K.", "optB88-vdW": 798.0}, {"member": "CoH(PF3)4", "note": "None up to 923 K in RPBE. With shared crowding, 873 K. Any metal from the precursor by itself grows at this compound face's rates, though it would soon cover the face, so such growth may be false.", "rev-vdW-DF2": 823.0, "r²SCAN+rVV10": 798.0, "optB88-vdW": 748.0}]}, {"quantity": "the lowest temperature at which one dose of the precursor by itself leaves a C atom a nm² in broken ligands, in K", "methods_and_checks": ["Our own mean-field simulations of thermal ALD on one face of the film, every 25 °C from 50 to 650 °C, with rate constants from plane-wave DFT: rev-vdW-DF2's structures and vibrations, and each functional's single points. Doses are 10 Pa of the precursor for 2 s and 100 Pa of each co-reactant for 10 s. optB88-vdW is close kin to rev-vdW-DF2, and RPBE has no dispersion, which can give a molecule a false barrier to landing. The model has only the film's own surface and buries free carbon only where a quantity says so, so it can miss the decomposition that ends a real window. It assumes that by-products never return, so that an uphill cycle can run, that a dose of Si or B limits itself, and that just one layer of a compound film can react in a cycle, and mixes freely. It also assumes that H and a co-reactant's own species don't crowd the precursor's, though in DFT's layers they do. Many windows rest on that, so a note gives rev-vdW-DF2's value with shared crowding where it differs. Each cycle has its own list of steps, whose choice can change a carbon-bearing precursor's growth hundreds of times, and decide whether there is any. A full layer can jam, since a step's products need their whole size in it, which can give a false lack of growth. Growth can be very sensitive to those sizes: making one residue 7% smaller cut one cycle's a hundredfold, and giving fragments that differ only in H their own sizes, in place of one, moved some onsets by over 200 K, in several functionals alike. Growth counts as the film's where it's near its composition, the precursor doesn't go on depositing with its residues, and no one foreign solid stays favoured, with over one atom a nm² of its foreign elements on the face, through all the doses (in unlimited growth, the precursor's) of the last cycle, or of most of the last ones where they swing. One usually is after some dose, so a real film may be impure. Growth doesn't count as self-limited where a longer dose of the precursor, or of a co-reactant with Al or Zn, was found to raise the deposit steeply, to several layers. All four functionals put every checked deposition from a halide, a carbonyl or RuO4 too far uphill, by about half of its enthalpy's mean size, so a lack of growth, or etching, may be false even where they agree. This model missed our pass mark against published processes (70% of each outcome right, and temperatures within 50 K, better than guessing their median and 75% in order). So did an earlier version, whose cases guided its changes. It ran at its own doses, on flat faces, and is fitted to no case, but wasn't built blind to any. Growth counted, self-limited or not, at any temperature that the paper tried, unless one foreign solid stayed favoured. The figures are rev-vdW-DF2's. Its new cases are too few for a pass. Of 6 processes that grew the metal, it grew it in 3, but all of those are just old cases with one more dose. In 6 that grew an oxide or a nitride, it grew no metal, but nothing else either. For 7 precursors, its temperatures of decomposition were a mean 219 K from the published ones (42% of the absolute temperature; +162 K with its sign), or 120 K (23%; +40 K) if their carbon can become graphite, against 85 K for guessing their median. Many of the published ones are only upper bounds, and one is disputed. On the old cases, which are no test of the changes, it grew the metal in 19 of the 24 that did (RPBE in 4, and rev-vdW-DF2 in 2 if every adsorbate crowds every other), and wrongly in 3 of the 11 that didn't. It was off by 78 K (16%; +58 K) in 18 lowest reported temperatures of growth, against 47 K for guessing, and by 267 K (50%; +255 K) in 8 of decomposition, or 126 K (24%; +37 K) with graphite, against 86 K. Temperatures outside 50 to 650 °C count as those ends, and without graphite 9 of the 15 precursors didn't decompose below 650 °C. Most of the processes that grew the metal burn the ligands of Ru, Rh or Ir, and none confirms the model's growth from a chloride, or of a silicide or an aluminide. The model also missed our pass mark on published processes for Co, Cu, Ni, Pt, W and four nitrides, with no silicide or aluminide among them. They were listed beforehand, but the model was then changed after runs on closely related cycles, and a few weren't calculated. In rev-vdW-DF2 it grew the metal in 13 of 15 that did (7 if every adsorbate crowds every other, and 4 in RPBE), though two of those were only a Cu precursor's own decomposition. The count stayed at 13 until more of nitrogen's steps were added, which made it 14, but that came after these results had been seen, so the gain is no test. It grew the metal in just 2 of 12 more that had been set aside as poorer tests. It grew a conducting nitride in 2 of 10 that did, and only from 450 °C. Of 28 that gave an oxide, another nitride or nothing, it wrongly grew the conductor in 11 (4 with that crowding), and nothing in 14. With O₂ or O₃ as the only co-reactant, all 12 processes of Co, Cu, Ni and W really gave oxides, but it gave the metal in 7. It was off by a mean 122 K (23% of the absolute temperature; +89 K with its sign) in 11 lowest reported temperatures of growth, most of all on the nitrides, against 79 K for guessing their median. In 11 temperatures of decomposition, many only bounds and none on Cu or Ni, it was off by 264 K (51%; +264 K), or 135 K (26%; +84 K) with graphite, against 66 K. Those figures count as 650 °C the 2 that didn't grow below that, and the 7 that didn't decompose (1 with graphite)."], "members": [{"member": "Co(CH2CHCH2)(CO)3", "note": "Any metal from the precursor by itself grows at this compound face's rates, though it would soon cover the face, so such growth may be false. The precursor's carbon has no sink in the model's main runs, so any that stays shuts the face, and limits the growth by assumption. A lack of deposition by the precursor alone, or a window's upper end, is therefore no sign that it's stable. In the other limit, if its carbon can also become graphite with no barrier, which may be too easy, the precursor alone first goes on depositing at 200 °C in rev-vdW-DF2. Only bare C atoms and chains become graphite, so any other fragments can jam the face, and delay that by over 100 K.", "rev-vdW-DF2": 398.0, "optB88-vdW": 398.0, "RPBE": 398.0}, {"member": "Co(CO)3(NO)", "note": "None up to 923 K in rev-vdW-DF2, r²SCAN+rVV10, optB88-vdW and RPBE. Any metal from the precursor by itself grows at this compound face's rates, though it would soon cover the face, so such growth may be false. The precursor's carbon has no sink in the model's main runs, so any that stays shuts the face, and limits the growth by assumption. A lack of deposition by the precursor alone, or a window's upper end, is therefore no sign that it's stable. In the other limit, if its carbon can also become graphite with no barrier, which may be too easy, the precursor alone first goes on depositing at 200 °C in rev-vdW-DF2. Only bare C atoms and chains become graphite, so any other fragments can jam the face, and delay that by over 100 K. Near or below the simulated amounts of O*, DFT's layers rebuild the face or react, so their saturation is unsure, and a real face may go on reacting."}, {"member": "Co(Me-amd)2", "note": "Perhaps lower in rev-vdW-DF2, r²SCAN+rVV10 and optB88-vdW. Any metal from the precursor by itself grows at this compound face's rates, though it would soon cover the face, so such growth may be false. As the precursor lands, a ligand already lets go of much of its hold on the metal, so its binding includes that, and its first barriers aren't those of the whole molecule. Whether a search finds such a form is partly chance, and can make similar precursors' binding differ by over 2 eV. The precursor's carbon has no sink in the model's main runs, so any that stays shuts the face, and limits the growth by assumption. A lack of deposition by the precursor alone, or a window's upper end, is therefore no sign that it's stable. In the other limit, if its carbon can also become graphite with no barrier, which may be too easy, the precursor alone first goes on depositing at 50 °C in rev-vdW-DF2. Only bare C atoms and chains become graphite, so any other fragments can jam the face, and delay that by over 100 K. Each functional takes free Co(Me-amd)2 at its own lowest spin, with 1 unpaired electron in rev-vdW-DF2, but 3 in r²SCAN+rVV10. On the face they all began from rev-vdW-DF2's spin, so one that favours another may bind it too weakly, by up to several tenths of an eV.", "rev-vdW-DF2": 323.0, "r²SCAN+rVV10": 323.0, "optB88-vdW": 323.0, "RPBE": 348.0}, {"member": "Co(acac)2", "note": "None up to 923 K in RPBE. Perhaps lower in rev-vdW-DF2, r²SCAN+rVV10 and optB88-vdW. Any metal from the precursor by itself grows at this compound face's rates, though it would soon cover the face, so such growth may be false. The precursor's carbon has no sink in the model's main runs, so any that stays shuts the face, and limits the growth by assumption. A lack of deposition by the precursor alone, or a window's upper end, is therefore no sign that it's stable. In the other limit, if its carbon can also become graphite with no barrier, which may be too easy, the precursor alone still stops up to 650 °C in rev-vdW-DF2. Other residues, or fragments that don't reach bare C, can still shut the face, so that is no sign of stability either. Each functional takes free Co(acac)2 at its own lowest spin, with 1 unpaired electron in rev-vdW-DF2, but 3 in r²SCAN+rVV10. On the face they all began from rev-vdW-DF2's spin, so one that favours another may bind it too weakly, by up to several tenths of an eV.", "rev-vdW-DF2": 323.0, "r²SCAN+rVV10": 323.0, "optB88-vdW": 323.0}, {"member": "Co(acac)3", "note": "None up to 923 K in RPBE. Perhaps lower in rev-vdW-DF2, r²SCAN+rVV10 and optB88-vdW. The precursor's carbon has no sink in the model's main runs, so any that stays shuts the face, and limits the growth by assumption. A lack of deposition by the precursor alone, or a window's upper end, is therefore no sign that it's stable. In the other limit, if its carbon can also become graphite with no barrier, which may be too easy, the precursor alone first goes on depositing at 325 °C in rev-vdW-DF2. Only bare C atoms and chains become graphite, so any other fragments can jam the face, and delay that by over 100 K.", "rev-vdW-DF2": 323.0, "r²SCAN+rVV10": 323.0, "optB88-vdW": 323.0}, {"member": "Co(iPr-amd)2", "note": "None up to 923 K in RPBE. Perhaps lower in rev-vdW-DF2, r²SCAN+rVV10 and optB88-vdW. Any metal from the precursor by itself grows at this compound face's rates, though it would soon cover the face, so such growth may be false. As the precursor lands, a ligand already lets go of much of its hold on the metal, so its binding includes that, and its first barriers aren't those of the whole molecule. Whether a search finds such a form is partly chance, and can make similar precursors' binding differ by over 2 eV. The precursor's carbon has no sink in the model's main runs, so any that stays shuts the face, and limits the growth by assumption. A lack of deposition by the precursor alone, or a window's upper end, is therefore no sign that it's stable. In the other limit, if its carbon can also become graphite with no barrier, which may be too easy, the precursor alone first goes on depositing at 100 °C in rev-vdW-DF2. Only bare C atoms and chains become graphite, so any other fragments can jam the face, and delay that by over 100 K. Each functional takes free Co(iPr-amd)2 at its own lowest spin, with 1 unpaired electron in rev-vdW-DF2, but 3 in r²SCAN+rVV10 and 3 in RPBE. On the face they all began from rev-vdW-DF2's spin, so one that favours another may bind it too weakly, by up to several tenths of an eV.", "rev-vdW-DF2": 323.0, "r²SCAN+rVV10": 323.0, "optB88-vdW": 323.0}, {"member": "Co(iPr-dad)2", "note": "None up to 923 K in RPBE. Perhaps lower in rev-vdW-DF2, r²SCAN+rVV10 and optB88-vdW. The precursor's carbon has no sink in the model's main runs, so any that stays shuts the face, and limits the growth by assumption. A lack of deposition by the precursor alone, or a window's upper end, is therefore no sign that it's stable. In the other limit, if its carbon can also become graphite with no barrier, which may be too easy, the precursor alone first goes on depositing at 275 °C in rev-vdW-DF2. Only bare C atoms and chains become graphite, so any other fragments can jam the face, and delay that by over 100 K.", "rev-vdW-DF2": 323.0, "r²SCAN+rVV10": 323.0, "optB88-vdW": 323.0}, {"member": "Co(tmeda)Cl2", "note": "None up to 923 K in RPBE. Any metal from the precursor by itself grows at this compound face's rates, though it would soon cover the face, so such growth may be false. As the precursor lands, a ligand already lets go of much of its hold on the metal, so its binding includes that, and its first barriers aren't those of the whole molecule. Whether a search finds such a form is partly chance, and can make similar precursors' binding differ by over 2 eV. The precursor's carbon has no sink in the model's main runs, so any that stays shuts the face, and limits the growth by assumption. A lack of deposition by the precursor alone, or a window's upper end, is therefore no sign that it's stable. In the other limit, if its carbon can also become graphite with no barrier, which may be too easy, the precursor alone first goes on depositing at 525 °C in rev-vdW-DF2. Only bare C atoms and chains become graphite, so any other fragments can jam the face, and delay that by over 100 K.", "optB88-vdW": 473.0}, {"member": "Co2(CO)8", "note": "None up to 923 K in rev-vdW-DF2, r²SCAN+rVV10, optB88-vdW and RPBE. Any metal from the precursor by itself grows at this compound face's rates, though it would soon cover the face, so such growth may be false. The precursor's carbon has no sink in the model's main runs, so any that stays shuts the face, and limits the growth by assumption. A lack of deposition by the precursor alone, or a window's upper end, is therefore no sign that it's stable. In the other limit, if its carbon can also become graphite with no barrier, which may be too easy, the precursor alone first goes on depositing at 125 °C in rev-vdW-DF2. Only bare C atoms and chains become graphite, so any other fragments can jam the face, and delay that by over 100 K."}, {"member": "CoCp(CO)2", "note": "Perhaps lower in rev-vdW-DF2, r²SCAN+rVV10, optB88-vdW and RPBE. Any metal from the precursor by itself grows at this compound face's rates, though it would soon cover the face, so such growth may be false. The precursor's carbon has no sink in the model's main runs, so any that stays shuts the face, and limits the growth by assumption. A lack of deposition by the precursor alone, or a window's upper end, is therefore no sign that it's stable. In the other limit, if its carbon can also become graphite with no barrier, which may be too easy, the precursor alone first goes on depositing at 425 °C in rev-vdW-DF2. Only bare C atoms and chains become graphite, so any other fragments can jam the face, and delay that by over 100 K.", "rev-vdW-DF2": 323.0, "r²SCAN+rVV10": 323.0, "optB88-vdW": 323.0, "RPBE": 323.0}, {"member": "CoCp2", "note": "Perhaps lower in rev-vdW-DF2, r²SCAN+rVV10 and optB88-vdW. Any metal from the precursor by itself grows at this compound face's rates, though it would soon cover the face, so such growth may be false. The precursor's carbon has no sink in the model's main runs, so any that stays shuts the face, and limits the growth by assumption. A lack of deposition by the precursor alone, or a window's upper end, is therefore no sign that it's stable. In the other limit, if its carbon can also become graphite with no barrier, which may be too easy, the precursor alone first goes on depositing at 400 °C in rev-vdW-DF2. Only bare C atoms and chains become graphite, so any other fragments can jam the face, and delay that by over 100 K.", "rev-vdW-DF2": 323.0, "r²SCAN+rVV10": 323.0, "optB88-vdW": 323.0, "RPBE": 848.0}]}, {"quantity": "the lowest temperature at which the precursor by itself goes on depositing if its carbon can also become graphite with no barrier, in K", "methods_and_checks": ["Our own mean-field simulations of thermal ALD on one face of the film, every 25 °C from 50 to 650 °C, with rate constants from plane-wave DFT: rev-vdW-DF2's structures and vibrations, and each functional's single points. Doses are 10 Pa of the precursor for 2 s and 100 Pa of each co-reactant for 10 s. optB88-vdW is close kin to rev-vdW-DF2, and RPBE has no dispersion, which can give a molecule a false barrier to landing. The model has only the film's own surface and buries free carbon only where a quantity says so, so it can miss the decomposition that ends a real window. It assumes that by-products never return, so that an uphill cycle can run, that a dose of Si or B limits itself, and that just one layer of a compound film can react in a cycle, and mixes freely. It also assumes that H and a co-reactant's own species don't crowd the precursor's, though in DFT's layers they do. Many windows rest on that, so a note gives rev-vdW-DF2's value with shared crowding where it differs. Each cycle has its own list of steps, whose choice can change a carbon-bearing precursor's growth hundreds of times, and decide whether there is any. A full layer can jam, since a step's products need their whole size in it, which can give a false lack of growth. Growth can be very sensitive to those sizes: making one residue 7% smaller cut one cycle's a hundredfold, and giving fragments that differ only in H their own sizes, in place of one, moved some onsets by over 200 K, in several functionals alike. Growth counts as the film's where it's near its composition, the precursor doesn't go on depositing with its residues, and no one foreign solid stays favoured, with over one atom a nm² of its foreign elements on the face, through all the doses (in unlimited growth, the precursor's) of the last cycle, or of most of the last ones where they swing. One usually is after some dose, so a real film may be impure. Growth doesn't count as self-limited where a longer dose of the precursor, or of a co-reactant with Al or Zn, was found to raise the deposit steeply, to several layers. All four functionals put every checked deposition from a halide, a carbonyl or RuO4 too far uphill, by about half of its enthalpy's mean size, so a lack of growth, or etching, may be false even where they agree. This model missed our pass mark against published processes (70% of each outcome right, and temperatures within 50 K, better than guessing their median and 75% in order). So did an earlier version, whose cases guided its changes. It ran at its own doses, on flat faces, and is fitted to no case, but wasn't built blind to any. Growth counted, self-limited or not, at any temperature that the paper tried, unless one foreign solid stayed favoured. The figures are rev-vdW-DF2's. Its new cases are too few for a pass. Of 6 processes that grew the metal, it grew it in 3, but all of those are just old cases with one more dose. In 6 that grew an oxide or a nitride, it grew no metal, but nothing else either. For 7 precursors, its temperatures of decomposition were a mean 219 K from the published ones (42% of the absolute temperature; +162 K with its sign), or 120 K (23%; +40 K) if their carbon can become graphite, against 85 K for guessing their median. Many of the published ones are only upper bounds, and one is disputed. On the old cases, which are no test of the changes, it grew the metal in 19 of the 24 that did (RPBE in 4, and rev-vdW-DF2 in 2 if every adsorbate crowds every other), and wrongly in 3 of the 11 that didn't. It was off by 78 K (16%; +58 K) in 18 lowest reported temperatures of growth, against 47 K for guessing, and by 267 K (50%; +255 K) in 8 of decomposition, or 126 K (24%; +37 K) with graphite, against 86 K. Temperatures outside 50 to 650 °C count as those ends, and without graphite 9 of the 15 precursors didn't decompose below 650 °C. Most of the processes that grew the metal burn the ligands of Ru, Rh or Ir, and none confirms the model's growth from a chloride, or of a silicide or an aluminide. The model also missed our pass mark on published processes for Co, Cu, Ni, Pt, W and four nitrides, with no silicide or aluminide among them. They were listed beforehand, but the model was then changed after runs on closely related cycles, and a few weren't calculated. In rev-vdW-DF2 it grew the metal in 13 of 15 that did (7 if every adsorbate crowds every other, and 4 in RPBE), though two of those were only a Cu precursor's own decomposition. The count stayed at 13 until more of nitrogen's steps were added, which made it 14, but that came after these results had been seen, so the gain is no test. It grew the metal in just 2 of 12 more that had been set aside as poorer tests. It grew a conducting nitride in 2 of 10 that did, and only from 450 °C. Of 28 that gave an oxide, another nitride or nothing, it wrongly grew the conductor in 11 (4 with that crowding), and nothing in 14. With O₂ or O₃ as the only co-reactant, all 12 processes of Co, Cu, Ni and W really gave oxides, but it gave the metal in 7. It was off by a mean 122 K (23% of the absolute temperature; +89 K with its sign) in 11 lowest reported temperatures of growth, most of all on the nitrides, against 79 K for guessing their median. In 11 temperatures of decomposition, many only bounds and none on Cu or Ni, it was off by 264 K (51%; +264 K), or 135 K (26%; +84 K) with graphite, against 66 K. Those figures count as 650 °C the 2 that didn't grow below that, and the 7 that didn't decompose (1 with graphite)."], "members": [{"member": "Co(CH2CHCH2)(CO)3", "note": "Any metal from the precursor by itself grows at this compound face's rates, though it would soon cover the face, so such growth may be false. The precursor's carbon has no sink in the model's main runs, so any that stays shuts the face, and limits the growth by assumption. A lack of deposition by the precursor alone, or a window's upper end, is therefore no sign that it's stable. In the other limit, if its carbon can also become graphite with no barrier, which may be too easy, the precursor alone first goes on depositing at 200 °C in rev-vdW-DF2. Only bare C atoms and chains become graphite, so any other fragments can jam the face, and delay that by over 100 K.", "rev-vdW-DF2": 473.0, "optB88-vdW": 473.0, "RPBE": 523.0}, {"member": "Co(CO)3(NO)", "note": "Any metal from the precursor by itself grows at this compound face's rates, though it would soon cover the face, so such growth may be false. The precursor's carbon has no sink in the model's main runs, so any that stays shuts the face, and limits the growth by assumption. A lack of deposition by the precursor alone, or a window's upper end, is therefore no sign that it's stable. In the other limit, if its carbon can also become graphite with no barrier, which may be too easy, the precursor alone first goes on depositing at 200 °C in rev-vdW-DF2. Only bare C atoms and chains become graphite, so any other fragments can jam the face, and delay that by over 100 K. Near or below the simulated amounts of O*, DFT's layers rebuild the face or react, so their saturation is unsure, and a real face may go on reacting.", "rev-vdW-DF2": 473.0, "r²SCAN+rVV10": 473.0, "RPBE": 598.0}, {"member": "Co(Me-amd)2", "note": "Perhaps lower in rev-vdW-DF2, optB88-vdW and RPBE. With shared crowding, 348 K. Any metal from the precursor by itself grows at this compound face's rates, though it would soon cover the face, so such growth may be false. As the precursor lands, a ligand already lets go of much of its hold on the metal, so its binding includes that, and its first barriers aren't those of the whole molecule. Whether a search finds such a form is partly chance, and can make similar precursors' binding differ by over 2 eV. The precursor's carbon has no sink in the model's main runs, so any that stays shuts the face, and limits the growth by assumption. A lack of deposition by the precursor alone, or a window's upper end, is therefore no sign that it's stable. In the other limit, if its carbon can also become graphite with no barrier, which may be too easy, the precursor alone first goes on depositing at 50 °C in rev-vdW-DF2. Only bare C atoms and chains become graphite, so any other fragments can jam the face, and delay that by over 100 K. Each functional takes free Co(Me-amd)2 at its own lowest spin, with 1 unpaired electron in rev-vdW-DF2, but 3 in r²SCAN+rVV10. On the face they all began from rev-vdW-DF2's spin, so one that favours another may bind it too weakly, by up to several tenths of an eV.", "rev-vdW-DF2": 323.0, "optB88-vdW": 323.0, "RPBE": 323.0}, {"member": "Co(acac)2", "note": "No temperature can be given in rev-vdW-DF2, r²SCAN+rVV10, optB88-vdW and RPBE. With shared crowding, 598 K. Any metal from the precursor by itself grows at this compound face's rates, though it would soon cover the face, so such growth may be false. The precursor's carbon has no sink in the model's main runs, so any that stays shuts the face, and limits the growth by assumption. A lack of deposition by the precursor alone, or a window's upper end, is therefore no sign that it's stable. In the other limit, if its carbon can also become graphite with no barrier, which may be too easy, the precursor alone still stops up to 650 °C in rev-vdW-DF2. Other residues, or fragments that don't reach bare C, can still shut the face, so that is no sign of stability either. Each functional takes free Co(acac)2 at its own lowest spin, with 1 unpaired electron in rev-vdW-DF2, but 3 in r²SCAN+rVV10. On the face they all began from rev-vdW-DF2's spin, so one that favours another may bind it too weakly, by up to several tenths of an eV."}, {"member": "Co(acac)3", "note": "No temperature can be given in RPBE. The precursor's carbon has no sink in the model's main runs, so any that stays shuts the face, and limits the growth by assumption. A lack of deposition by the precursor alone, or a window's upper end, is therefore no sign that it's stable. In the other limit, if its carbon can also become graphite with no barrier, which may be too easy, the precursor alone first goes on depositing at 325 °C in rev-vdW-DF2. Only bare C atoms and chains become graphite, so any other fragments can jam the face, and delay that by over 100 K.", "rev-vdW-DF2": 598.0, "r²SCAN+rVV10": 923.0, "optB88-vdW": 923.0}, {"member": "Co(iPr-amd)2", "note": "No temperature can be given in RPBE. Any metal from the precursor by itself grows at this compound face's rates, though it would soon cover the face, so such growth may be false. As the precursor lands, a ligand already lets go of much of its hold on the metal, so its binding includes that, and its first barriers aren't those of the whole molecule. Whether a search finds such a form is partly chance, and can make similar precursors' binding differ by over 2 eV. The precursor's carbon has no sink in the model's main runs, so any that stays shuts the face, and limits the growth by assumption. A lack of deposition by the precursor alone, or a window's upper end, is therefore no sign that it's stable. In the other limit, if its carbon can also become graphite with no barrier, which may be too easy, the precursor alone first goes on depositing at 100 °C in rev-vdW-DF2. Only bare C atoms and chains become graphite, so any other fragments can jam the face, and delay that by over 100 K. Each functional takes free Co(iPr-amd)2 at its own lowest spin, with 1 unpaired electron in rev-vdW-DF2, but 3 in r²SCAN+rVV10 and 3 in RPBE. On the face they all began from rev-vdW-DF2's spin, so one that favours another may bind it too weakly, by up to several tenths of an eV.", "rev-vdW-DF2": 373.0, "optB88-vdW": 598.0}, {"member": "Co(iPr-dad)2", "note": "No temperature can be given in RPBE. The precursor's carbon has no sink in the model's main runs, so any that stays shuts the face, and limits the growth by assumption. A lack of deposition by the precursor alone, or a window's upper end, is therefore no sign that it's stable. In the other limit, if its carbon can also become graphite with no barrier, which may be too easy, the precursor alone first goes on depositing at 275 °C in rev-vdW-DF2. Only bare C atoms and chains become graphite, so any other fragments can jam the face, and delay that by over 100 K.", "rev-vdW-DF2": 548.0, "r²SCAN+rVV10": 573.0, "optB88-vdW": 573.0}, {"member": "Co(tmeda)Cl2", "note": "Any metal from the precursor by itself grows at this compound face's rates, though it would soon cover the face, so such growth may be false. As the precursor lands, a ligand already lets go of much of its hold on the metal, so its binding includes that, and its first barriers aren't those of the whole molecule. Whether a search finds such a form is partly chance, and can make similar precursors' binding differ by over 2 eV. The precursor's carbon has no sink in the model's main runs, so any that stays shuts the face, and limits the growth by assumption. A lack of deposition by the precursor alone, or a window's upper end, is therefore no sign that it's stable. In the other limit, if its carbon can also become graphite with no barrier, which may be too easy, the precursor alone first goes on depositing at 525 °C in rev-vdW-DF2. Only bare C atoms and chains become graphite, so any other fragments can jam the face, and delay that by over 100 K.", "rev-vdW-DF2": 798.0, "r²SCAN+rVV10": 773.0, "optB88-vdW": 823.0, "RPBE": 873.0}, {"member": "Co2(CO)8", "note": "Perhaps lower in RPBE. Any metal from the precursor by itself grows at this compound face's rates, though it would soon cover the face, so such growth may be false. The precursor's carbon has no sink in the model's main runs, so any that stays shuts the face, and limits the growth by assumption. A lack of deposition by the precursor alone, or a window's upper end, is therefore no sign that it's stable. In the other limit, if its carbon can also become graphite with no barrier, which may be too easy, the precursor alone first goes on depositing at 125 °C in rev-vdW-DF2. Only bare C atoms and chains become graphite, so any other fragments can jam the face, and delay that by over 100 K.", "rev-vdW-DF2": 398.0, "r²SCAN+rVV10": 398.0, "optB88-vdW": 398.0, "RPBE": 323.0}, {"member": "CoCp(CO)2", "note": "Any metal from the precursor by itself grows at this compound face's rates, though it would soon cover the face, so such growth may be false. The precursor's carbon has no sink in the model's main runs, so any that stays shuts the face, and limits the growth by assumption. A lack of deposition by the precursor alone, or a window's upper end, is therefore no sign that it's stable. In the other limit, if its carbon can also become graphite with no barrier, which may be too easy, the precursor alone first goes on depositing at 425 °C in rev-vdW-DF2. Only bare C atoms and chains become graphite, so any other fragments can jam the face, and delay that by over 100 K.", "rev-vdW-DF2": 698.0, "r²SCAN+rVV10": 723.0, "optB88-vdW": 673.0, "RPBE": 598.0}, {"member": "CoCp2", "note": "With shared crowding, 648 K. Any metal from the precursor by itself grows at this compound face's rates, though it would soon cover the face, so such growth may be false. The precursor's carbon has no sink in the model's main runs, so any that stays shuts the face, and limits the growth by assumption. A lack of deposition by the precursor alone, or a window's upper end, is therefore no sign that it's stable. In the other limit, if its carbon can also become graphite with no barrier, which may be too easy, the precursor alone first goes on depositing at 400 °C in rev-vdW-DF2. Only bare C atoms and chains become graphite, so any other fragments can jam the face, and delay that by over 100 K.", "rev-vdW-DF2": 673.0, "r²SCAN+rVV10": 723.0, "optB88-vdW": 648.0, "RPBE": 923.0}]}, {"quantity": "the width of the film's window of self-limited growth up to 400 °C, in K (25 for each temperature in it)", "methods_and_checks": ["Our own mean-field simulations of thermal ALD on one face of the film, every 25 °C from 50 to 650 °C, with rate constants from plane-wave DFT: rev-vdW-DF2's structures and vibrations, and each functional's single points. Doses are 10 Pa of the precursor for 2 s and 100 Pa of each co-reactant for 10 s. optB88-vdW is close kin to rev-vdW-DF2, and RPBE has no dispersion, which can give a molecule a false barrier to landing. The model has only the film's own surface and buries free carbon only where a quantity says so, so it can miss the decomposition that ends a real window. It assumes that by-products never return, so that an uphill cycle can run, that a dose of Si or B limits itself, and that just one layer of a compound film can react in a cycle, and mixes freely. It also assumes that H and a co-reactant's own species don't crowd the precursor's, though in DFT's layers they do. Many windows rest on that, so a note gives rev-vdW-DF2's value with shared crowding where it differs. Each cycle has its own list of steps, whose choice can change a carbon-bearing precursor's growth hundreds of times, and decide whether there is any. A full layer can jam, since a step's products need their whole size in it, which can give a false lack of growth. Growth can be very sensitive to those sizes: making one residue 7% smaller cut one cycle's a hundredfold, and giving fragments that differ only in H their own sizes, in place of one, moved some onsets by over 200 K, in several functionals alike. Growth counts as the film's where it's near its composition, the precursor doesn't go on depositing with its residues, and no one foreign solid stays favoured, with over one atom a nm² of its foreign elements on the face, through all the doses (in unlimited growth, the precursor's) of the last cycle, or of most of the last ones where they swing. One usually is after some dose, so a real film may be impure. Growth doesn't count as self-limited where a longer dose of the precursor, or of a co-reactant with Al or Zn, was found to raise the deposit steeply, to several layers. All four functionals put every checked deposition from a halide, a carbonyl or RuO4 too far uphill, by about half of its enthalpy's mean size, so a lack of growth, or etching, may be false even where they agree. This model missed our pass mark against published processes (70% of each outcome right, and temperatures within 50 K, better than guessing their median and 75% in order). So did an earlier version, whose cases guided its changes. It ran at its own doses, on flat faces, and is fitted to no case, but wasn't built blind to any. Growth counted, self-limited or not, at any temperature that the paper tried, unless one foreign solid stayed favoured. The figures are rev-vdW-DF2's. Its new cases are too few for a pass. Of 6 processes that grew the metal, it grew it in 3, but all of those are just old cases with one more dose. In 6 that grew an oxide or a nitride, it grew no metal, but nothing else either. For 7 precursors, its temperatures of decomposition were a mean 219 K from the published ones (42% of the absolute temperature; +162 K with its sign), or 120 K (23%; +40 K) if their carbon can become graphite, against 85 K for guessing their median. Many of the published ones are only upper bounds, and one is disputed. On the old cases, which are no test of the changes, it grew the metal in 19 of the 24 that did (RPBE in 4, and rev-vdW-DF2 in 2 if every adsorbate crowds every other), and wrongly in 3 of the 11 that didn't. It was off by 78 K (16%; +58 K) in 18 lowest reported temperatures of growth, against 47 K for guessing, and by 267 K (50%; +255 K) in 8 of decomposition, or 126 K (24%; +37 K) with graphite, against 86 K. Temperatures outside 50 to 650 °C count as those ends, and without graphite 9 of the 15 precursors didn't decompose below 650 °C. Most of the processes that grew the metal burn the ligands of Ru, Rh or Ir, and none confirms the model's growth from a chloride, or of a silicide or an aluminide. The model also missed our pass mark on published processes for Co, Cu, Ni, Pt, W and four nitrides, with no silicide or aluminide among them. They were listed beforehand, but the model was then changed after runs on closely related cycles, and a few weren't calculated. In rev-vdW-DF2 it grew the metal in 13 of 15 that did (7 if every adsorbate crowds every other, and 4 in RPBE), though two of those were only a Cu precursor's own decomposition. The count stayed at 13 until more of nitrogen's steps were added, which made it 14, but that came after these results had been seen, so the gain is no test. It grew the metal in just 2 of 12 more that had been set aside as poorer tests. It grew a conducting nitride in 2 of 10 that did, and only from 450 °C. Of 28 that gave an oxide, another nitride or nothing, it wrongly grew the conductor in 11 (4 with that crowding), and nothing in 14. With O₂ or O₃ as the only co-reactant, all 12 processes of Co, Cu, Ni and W really gave oxides, but it gave the metal in 7. It was off by a mean 122 K (23% of the absolute temperature; +89 K with its sign) in 11 lowest reported temperatures of growth, most of all on the nitrides, against 79 K for guessing their median. In 11 temperatures of decomposition, many only bounds and none on Cu or Ni, it was off by 264 K (51%; +264 K), or 135 K (26%; +84 K) with graphite, against 66 K. Those figures count as 650 °C the 2 that didn't grow below that, and the 7 that didn't decompose (1 with graphite)."], "members": [{"member": "Co(CH2CHCH2)(CO)3", "note": "At 525 °C in r²SCAN+rVV10 the deposit's ratio of Si to Co is over an eighth off 1, so some or all of it is another silicide or the metal, though it counts as CoSi. Any metal from the precursor by itself grows at this compound face's rates, though it would soon cover the face, so such growth may be false. The precursor's carbon has no sink in the model's main runs, so any that stays shuts the face, and limits the growth by assumption. A lack of deposition by the precursor alone, or a window's upper end, is therefore no sign that it's stable. In the other limit, if its carbon can also become graphite with no barrier, which may be too easy, the precursor alone first goes on depositing at 200 °C in rev-vdW-DF2. Only bare C atoms and chains become graphite, so any other fragments can jam the face, and delay that by over 100 K. Growth counts as self-limited at 375 to 650 °C in RPBE, though it's unlimited at a lower temperature. Only thresholds tell the two apart, so it may still rise in step with the dose.", "rev-vdW-DF2": 0.0, "r²SCAN+rVV10": 0.0, "optB88-vdW": 0.0, "RPBE": 0.0}, {"member": "Co(CO)3(NO)", "note": "Any metal from the precursor by itself grows at this compound face's rates, though it would soon cover the face, so such growth may be false. The precursor's carbon has no sink in the model's main runs, so any that stays shuts the face, and limits the growth by assumption. A lack of deposition by the precursor alone, or a window's upper end, is therefore no sign that it's stable. In the other limit, if its carbon can also become graphite with no barrier, which may be too easy, the precursor alone first goes on depositing at 200 °C in rev-vdW-DF2. Only bare C atoms and chains become graphite, so any other fragments can jam the face, and delay that by over 100 K. Growth counts as self-limited at 350 to 425 °C in optB88-vdW, but may not be saturated, since at up to 100 K less the deposit rises steeply with a longer dose. At 150 °C in r²SCAN+rVV10 the cycles don't settle, but swing, and their mean is given. Such swings need the model's uniform layer, and may not be real. Near or below the simulated amounts of O*, DFT's layers rebuild the face or react, so their saturation is unsure, and a real face may go on reacting.", "rev-vdW-DF2": 0.0, "r²SCAN+rVV10": 0.0, "optB88-vdW": 0.0, "RPBE": 0.0}, {"member": "Co(Me-amd)2", "note": "Any metal from the precursor by itself grows at this compound face's rates, though it would soon cover the face, so such growth may be false. As the precursor lands, a ligand already lets go of much of its hold on the metal, so its binding includes that, and its first barriers aren't those of the whole molecule. Whether a search finds such a form is partly chance, and can make similar precursors' binding differ by over 2 eV. The precursor's carbon has no sink in the model's main runs, so any that stays shuts the face, and limits the growth by assumption. A lack of deposition by the precursor alone, or a window's upper end, is therefore no sign that it's stable. In the other limit, if its carbon can also become graphite with no barrier, which may be too easy, the precursor alone first goes on depositing at 50 °C in rev-vdW-DF2. Only bare C atoms and chains become graphite, so any other fragments can jam the face, and delay that by over 100 K. Each functional takes free Co(Me-amd)2 at its own lowest spin, with 1 unpaired electron in rev-vdW-DF2, but 3 in r²SCAN+rVV10. On the face they all began from rev-vdW-DF2's spin, so one that favours another may bind it too weakly, by up to several tenths of an eV.", "rev-vdW-DF2": 0.0, "r²SCAN+rVV10": 0.0, "optB88-vdW": 0.0, "RPBE": 0.0}, {"member": "Co(acac)2", "note": "With shared crowding, 0 K. At 375 °C rev-vdW-DF2 favours solid SiO2 after Co(acac)2, by 0.94 eV an atom; and SiO2 after SiCl4, by 0.81 eV an atom. The model keeps such atoms on top, for another dose to remove, so a real film may be less pure, or that solid. At 425 °C in rev-vdW-DF2; 375 °C in optB88-vdW the deposit's ratio of Si to Co is over an eighth off 1, so some or all of it is another silicide or the metal, though it counts as CoSi. Any metal from the precursor by itself grows at this compound face's rates, though it would soon cover the face, so such growth may be false. The precursor's carbon has no sink in the model's main runs, so any that stays shuts the face, and limits the growth by assumption. A lack of deposition by the precursor alone, or a window's upper end, is therefore no sign that it's stable. In the other limit, if its carbon can also become graphite with no barrier, which may be too easy, the precursor alone still stops up to 650 °C in rev-vdW-DF2. Other residues, or fragments that don't reach bare C, can still shut the face, so that is no sign of stability either. Each functional takes free Co(acac)2 at its own lowest spin, with 1 unpaired electron in rev-vdW-DF2, but 3 in r²SCAN+rVV10. On the face they all began from rev-vdW-DF2's spin, so one that favours another may bind it too weakly, by up to several tenths of an eV. At 325 and 375 °C in r²SCAN+rVV10; 275 °C in optB88-vdW the cycles don't settle, but swing, and their mean is given. Such swings need the model's uniform layer, and may not be real.", "rev-vdW-DF2": 75.0, "r²SCAN+rVV10": 0.0, "RPBE": 0.0}, {"member": "Co(acac)3", "note": "With shared crowding, 0 K. The precursor's own deposition leaves 0 K of rev-vdW-DF2's window if its carbon can also become graphite with no barrier. At 375 °C rev-vdW-DF2 favours solid C after Co(acac)3, by 0.80 eV an atom; and SiO2 after SiCl4, by 0.83 eV an atom. The model keeps such atoms on top, for another dose to remove, so a real film may be less pure, or that solid. At 475 °C in rev-vdW-DF2; 425 °C in optB88-vdW the deposit's ratio of Si to Co is over an eighth off 1, so some or all of it is another silicide or the metal, though it counts as CoSi. The precursor's carbon has no sink in the model's main runs, so any that stays shuts the face, and limits the growth by assumption. A lack of deposition by the precursor alone, or a window's upper end, is therefore no sign that it's stable. In the other limit, if its carbon can also become graphite with no barrier, which may be too easy, the precursor alone first goes on depositing at 325 °C in rev-vdW-DF2. Only bare C atoms and chains become graphite, so any other fragments can jam the face, and delay that by over 100 K. ", "rev-vdW-DF2": 100.0, "optB88-vdW": 75.0, "RPBE": 0.0}, {"member": "Co(iPr-amd)2", "note": "At 325 °C in r²SCAN+rVV10 the deposit's ratio of Si to Co is over an eighth off 1, so some or all of it is another silicide or the metal, though it counts as CoSi. Any metal from the precursor by itself grows at this compound face's rates, though it would soon cover the face, so such growth may be false. As the precursor lands, a ligand already lets go of much of its hold on the metal, so its binding includes that, and its first barriers aren't those of the whole molecule. Whether a search finds such a form is partly chance, and can make similar precursors' binding differ by over 2 eV. The precursor's carbon has no sink in the model's main runs, so any that stays shuts the face, and limits the growth by assumption. A lack of deposition by the precursor alone, or a window's upper end, is therefore no sign that it's stable. In the other limit, if its carbon can also become graphite with no barrier, which may be too easy, the precursor alone first goes on depositing at 100 °C in rev-vdW-DF2. Only bare C atoms and chains become graphite, so any other fragments can jam the face, and delay that by over 100 K. Each functional takes free Co(iPr-amd)2 at its own lowest spin, with 1 unpaired electron in rev-vdW-DF2, but 3 in r²SCAN+rVV10 and 3 in RPBE. On the face they all began from rev-vdW-DF2's spin, so one that favours another may bind it too weakly, by up to several tenths of an eV. Growth counts as self-limited at 150 to 400 °C in rev-vdW-DF2, though it's unlimited at a lower temperature. Only thresholds tell the two apart, so it may still rise in step with the dose. ", "rev-vdW-DF2": 0.0, "r²SCAN+rVV10": 100.0, "optB88-vdW": 0.0, "RPBE": 0.0}, {"member": "Co(iPr-dad)2", "note": "With shared crowding, 0 K. The precursor's own deposition leaves 75 K of rev-vdW-DF2's window if its carbon can also become graphite with no barrier. At 325 °C rev-vdW-DF2 favours solid C after Co(iPr-dad)2, by 0.91 eV an atom; and C after SiCl4, by 0.85 eV an atom. The model keeps such atoms on top, for another dose to remove, so a real film may be less pure, or that solid. At 450 °C in rev-vdW-DF2; 225 and 400 °C in optB88-vdW the deposit's ratio of Si to Co is over an eighth off 1, so some or all of it is another silicide or the metal, though it counts as CoSi. The precursor's carbon has no sink in the model's main runs, so any that stays shuts the face, and limits the growth by assumption. A lack of deposition by the precursor alone, or a window's upper end, is therefore no sign that it's stable. In the other limit, if its carbon can also become graphite with no barrier, which may be too easy, the precursor alone first goes on depositing at 275 °C in rev-vdW-DF2. Only bare C atoms and chains become graphite, so any other fragments can jam the face, and delay that by over 100 K. Growth counts as self-limited at 575 °C in optB88-vdW, but may not be saturated, since at up to 100 K less the deposit rises steeply with a longer dose.", "rev-vdW-DF2": 200.0, "r²SCAN+rVV10": 150.0, "optB88-vdW": 200.0, "RPBE": 0.0}, {"member": "Co(tmeda)Cl2", "note": "With shared crowding, 0 K. Any metal from the precursor by itself grows at this compound face's rates, though it would soon cover the face, so such growth may be false. As the precursor lands, a ligand already lets go of much of its hold on the metal, so its binding includes that, and its first barriers aren't those of the whole molecule. Whether a search finds such a form is partly chance, and can make similar precursors' binding differ by over 2 eV. The precursor's carbon has no sink in the model's main runs, so any that stays shuts the face, and limits the growth by assumption. A lack of deposition by the precursor alone, or a window's upper end, is therefore no sign that it's stable. In the other limit, if its carbon can also become graphite with no barrier, which may be too easy, the precursor alone first goes on depositing at 525 °C in rev-vdW-DF2. Only bare C atoms and chains become graphite, so any other fragments can jam the face, and delay that by over 100 K. ", "RPBE": 0.0}, {"member": "Co2(CO)8", "note": "Any metal from the precursor by itself grows at this compound face's rates, though it would soon cover the face, so such growth may be false. The precursor's carbon has no sink in the model's main runs, so any that stays shuts the face, and limits the growth by assumption. A lack of deposition by the precursor alone, or a window's upper end, is therefore no sign that it's stable. In the other limit, if its carbon can also become graphite with no barrier, which may be too easy, the precursor alone first goes on depositing at 125 °C in rev-vdW-DF2. Only bare C atoms and chains become graphite, so any other fragments can jam the face, and delay that by over 100 K.", "rev-vdW-DF2": 0.0, "r²SCAN+rVV10": 0.0, "optB88-vdW": 0.0, "RPBE": 0.0}, {"member": "CoCl2", "note": "With shared crowding, 0 K. At 500 °C in r²SCAN+rVV10 the deposit's ratio of Si to Co is over an eighth off 1, so some or all of it is another silicide or the metal, though it counts as CoSi. For this halide the functionals may err downhill. rev-vdW-DF2's enthalpy of 1/2 [CoCl2]2(g) → Co(s) + Cl2(g) at 25 °C is 0.99 eV, 40% under ωB97M-V's 1.66 (which uses the metal's measured sublimation), and optB88-vdW's is near it. So their growth, above all by the precursor alone, may be false or begin too cold. Any metal from the precursor by itself grows at this compound face's rates, though it would soon cover the face, so such growth may be false. In rev-vdW-DF2 CoCl2's dose is over 10,000 times its vapour pressure at 50 to 225 °C, so it would probably just condense there. The model doesn't let it, so any growth there may be false. Whether the film grows up to 400 °C in rev-vdW-DF2 is reversed if a metal atom can join or leave the film with one halogen, as at a kink.", "RPBE": 0.0}, {"member": "CoCp(CO)2", "note": "At 425 °C in r²SCAN+rVV10 the deposit's ratio of Si to Co is over an eighth off 1, so some or all of it is another silicide or the metal, though it counts as CoSi. Any metal from the precursor by itself grows at this compound face's rates, though it would soon cover the face, so such growth may be false. The precursor's carbon has no sink in the model's main runs, so any that stays shuts the face, and limits the growth by assumption. A lack of deposition by the precursor alone, or a window's upper end, is therefore no sign that it's stable. In the other limit, if its carbon can also become graphite with no barrier, which may be too easy, the precursor alone first goes on depositing at 425 °C in rev-vdW-DF2. Only bare C atoms and chains become graphite, so any other fragments can jam the face, and delay that by over 100 K.", "rev-vdW-DF2": 0.0, "r²SCAN+rVV10": 0.0, "optB88-vdW": 0.0, "RPBE": 0.0}, {"member": "CoCp2", "note": "With shared crowding, 0 K. The precursor's own deposition leaves 50 K of rev-vdW-DF2's window if its carbon can also become graphite with no barrier. At 375 °C rev-vdW-DF2 favours solid C after CoCp2, by 1.17 eV an atom; and C after SiCl4, by 1.31 eV an atom. The model keeps such atoms on top, for another dose to remove, so a real film may be less pure, or that solid. At 400 to 475 °C in rev-vdW-DF2; 350 to 400 °C in optB88-vdW the deposit's ratio of Si to Co is over an eighth off 1, so some or all of it is another silicide or the metal, though it counts as CoSi. Any metal from the precursor by itself grows at this compound face's rates, though it would soon cover the face, so such growth may be false. The precursor's carbon has no sink in the model's main runs, so any that stays shuts the face, and limits the growth by assumption. A lack of deposition by the precursor alone, or a window's upper end, is therefore no sign that it's stable. In the other limit, if its carbon can also become graphite with no barrier, which may be too easy, the precursor alone first goes on depositing at 400 °C in rev-vdW-DF2. Only bare C atoms and chains become graphite, so any other fragments can jam the face, and delay that by over 100 K.", "rev-vdW-DF2": 75.0, "r²SCAN+rVV10": 0.0, "optB88-vdW": 100.0, "RPBE": 0.0}, {"member": "CoH(PF3)4", "note": "Any metal from the precursor by itself grows at this compound face's rates, though it would soon cover the face, so such growth may be false. ", "rev-vdW-DF2": 0.0, "r²SCAN+rVV10": 0.0, "optB88-vdW": 0.0, "RPBE": 0.0}]}]}